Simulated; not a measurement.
{"series": "Pairs of a vacancy of Ga with a defect on a site of P in zinc-blende GaP, at the charge 0", "what_changes": "the partner", "about": "These values are gathered from the members' own records, and the series may have further members that aren't given here. A pair of members is compared in the methods that have both. The methods disagree on it if two put it in opposite orders, each by more than any stated margin, and it's otherwise too close to tell if one is within that margin. Signs are counted likewise. A percentage is null where the mean size is within the margin. Agreement between methods doesn't show that they're right.", "quantities": [{"quantity": "the relaxation volume, in Å³", "methods_and_checks": ["Plane-wave PAW DFT, from supercells' stresses, with each method on its own lattice. Against measurements, and as a share of their mean size, HSE06 missed the volumes of 12 dopants in Si, Ge, GaAs and diamond by 20% on average, the pressure shifts of 16 levels in Si, Ge, GaAs and InP by 19%, and the traceless dipoles of 6 defects in Si and diamond by 26%, with every clear sign right. Most of those levels' shifts are largely the band's own. No other host was checked, and so no oxide or nitride."], "members": [{"member": "O on a site of P", "HSE06": -20.7, "DD-r²SCAN": -20.5, "r²SCAN": -20.8}, {"member": "S on a site of P", "HSE06": -7.6, "DD-r²SCAN": -7.6, "r²SCAN": -8.1}, {"member": "Te on a site of P", "HSE06": 4.0, "DD-r²SCAN": 4.4, "r²SCAN": 2.6}, {"member": "a vacancy of P", "HSE06": 1.3, "DD-r²SCAN": 1.2, "r²SCAN": 0.8}], "agreement": {"margin": 0.7, "all methods": {"on_each_member's_sign": {"agree": 4, "disagree": 0}, "on_each_pair's_order": {"agree": 6, "disagree": 0}}, "DD-r²SCAN against HSE06": {"on_each_member's_sign": {"agree": 4, "disagree": 0}, "on_each_pair's_order": {"agree": 6, "disagree": 0}, "mean_difference": 0.125, "mean_absolute_difference_as_percent_of_the_mean_size": 2.1, "mean_absolute_difference_in_changes_between_members_as_percent_of_their_mean_size": 2.0}, "r²SCAN against HSE06": {"on_each_member's_sign": {"agree": 4, "disagree": 0}, "on_each_pair's_order": {"agree": 6, "disagree": 0}, "mean_difference": -0.625, "mean_absolute_difference_as_percent_of_the_mean_size": 7.4, "mean_absolute_difference_in_changes_between_members_as_percent_of_their_mean_size": 4.7}}}]}